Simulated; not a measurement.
{"formula": "Tl2CaOsO6", "space_group": "C2/m", "property": "effective masses", "method": {"name": "r²SCAN without spin–orbit coupling or phonons, as the bare bands' conductivity masses, averaged over each edge's carriers at 300 K", "program": "The DFT code and BoltzTraP2 26.3.1", "known_error": "Our tests don't cover masses that fail their checks, or that are from a gap under 0.1 eV."}, "notes": ["Carrier masses, by BoltzTraP2 on the DFT code's bands in r²SCAN without spin–orbit coupling, whose gap is 0.06 eV. They are averaged over the carriers in all of a band edge's valleys at 300 K, with one relaxation time. Below, k is in the reciprocal axes of the conventional cell. The figures in these notes are only a guide, and aren't given as values."], "caution": "Some of these results are doubtful; see the notes after them.", "values": {"electron_mass_mₑ": null, "hole_mass_mₑ": null}, "structure": {"cell": {"a": 10.207, "b": 5.888, "c": 5.919, "beta": 125.35}, "sites": [["Tl", "4i", 0.25, 0, 0.7488], ["Ca", "2a", 0, 0, 0], ["Os", "2d", 0, 0.5, 0.5], ["O", "4i", 0.2784, 0, 0.2471], ["O", "8j", 0.0161, 0.2772, 0.2955]], "relaxed_in": "r²SCAN", "starting_structure": "a guess, made by putting other elements into another crystal's structure, and relaxing or resizing it with learned potentials"}, "ground_state": {"method": "r²SCAN", "program": "dft", "energy_above_hull_meV_per_atom": 0, "magnetic_order": "none"}, "notes_on_the_results": {"notes": ["Electrons, whose edge lies at Γ: 0.63 mₑ at 14° from the normal to the ab plane and 0.60 across that direction, with a harmonic mean of 0.61. Their density-of-states mass, with all bands and valleys, is 1.09 mₑ. At the edge's own wavevector, the next band lies 0.01 eV higher. Among the states within 0.1 eV of the edge, that vertical distance falls to zero.", "Holes, whose edge lies at the zone-boundary point k = (1, 0, 0): 0.47 mₑ at 5° from a, 0.48 at 5° from the normal to the ab plane and 0.49 along b, with a harmonic mean of 0.48. Their density-of-states mass, with all bands and valleys, is 0.93 mₑ. At the edge's own wavevector, the next band lies 0.94 eV lower. Among the states within 0.1 eV of the edge, that vertical distance falls to about 0.84 eV.", "With a gap under 0.1 eV the masses are unsure, since a slight error in the levels could close it, or change a light mass greatly.", "The remaining notes are on the crystal's structure and ground state.", "In r²SCAN, a gap as narrow as this crystal's is often half the real one, or less."]}, "run_times": {"this_property": ["r²SCAN single point with band energies, 5 runs (10 atoms, 300 k-points): from 5 s (bands at 320 k-points) to 24 s (bands at 289 k-points) on 16 vCPUs, summing to 63 s.", "BoltzTraP2, band interpolation and Boltzmann transport (10 atoms, 4 bands, 610 irreducible k-points): 12 s on 4 vCPUs (Intel Xeon).", "Together these used 18 vCPU-minutes."]}}